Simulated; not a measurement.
{"formula": "Ba3SrBiO6", "space_group": "R-3", "property": "orbital make-up of the electronic states", "method": {"name": "r²SCAN, with Löwdin's projections of the states", "program": "our DFT code", "known_error": "In our tests on 61 crystals, our DFT code and VASP agreed within 0.05 eV on a centre and 1 point on a share nine times in ten, but another choice of orbitals often changes a share by 10 to 60% of itself, and typically moves a centre by 0.1 eV, or by 0.3 for an early metal's d and 0.7 for a metal's p."}, "notes": ["Our DFT code projects the states on free atoms' orbitals, made orthogonal by Löwdin's method, and our own script averages over energy, so counts and shares are approximate.", "A shell's centre is the mean energy of the middle 80% of its filled states, over all its element's atoms, and its marks are the means around their 10% and 90% points. Its count includes its share of the bonds, so a formally empty shell has one too.", "What a shell has below the lowest energy that is counted, as in the 2s bands of N, O and F, is left out, so its count can be short.", "Energies are from the valence-band top, and states are counted down to −12 eV, or −17 for Ba 5p and Bi 6s. A shell may have gaps between its marks, so its centre is a mean and needn't be a level. Weight in a distant band can pull a mark far out, and the centre too.", "The shares of the highest filled and the lowest empty state are means over any states that are degenerate with them. Those within 0.3 eV can differ, since a flatter band nearby can outweigh that state.", "The rest of the states lies in shells that aren't named, such as most elements' outer s, or in no orbital, as between the atoms. Most metals' empty p shells aren't projected on, so their neighbours' counts and shares take in part of that weight.", "The empty d shells of Ba and Sr are projected on for the shares, and not for the counts.", "The d shells of Ba and Sr are wide enough to take in part of the neighbours' states, so their weight in the filled states can be too high.", "These states are calculated without spin–orbit coupling, which would split Ba 5p and Bi 6p."], "values": {"filled_shells": {"Ba 5p": {"electrons_per_atom": 5.9, "centre_eV": -12.24, "lower_mark_eV": -12.5, "upper_mark_eV": -11.7}, "Bi 6s": {"electrons_per_atom": 1.4, "centre_eV": -9.56, "lower_mark_eV": -10.5, "upper_mark_eV": -3.7}, "Bi 6p": {"electrons_per_atom": 1.3, "centre_eV": -4.32, "lower_mark_eV": -5.0, "upper_mark_eV": -3.5}, "O 2p": {"electrons_per_atom": 5.2, "centre_eV": -2.59, "lower_mark_eV": -4.2, "upper_mark_eV": -1.8}}, "shares_within_0.3_eV_of_the_valence_band_top_percent": {"O 2p": 70, "Bi 6s": 17, "Ba 5d": 7, "Sr 4d": 1, "the rest": 5}, "shares_within_0.3_eV_of_the_conduction_band_bottom_percent": {"O 2p": 51, "Bi 6s": 25, "Ba 5d": 9, "Sr 4d": 1, "the rest": 13}, "shares_of_the_highest_filled_state_percent": {"O 2p": 73, "Bi 6s": 18, "Ba 5d": 6, "Sr 4d": 1, "the rest": 3}, "shares_of_the_lowest_empty_state_percent": {"O 2p": 49, "Bi 6s": 23, "Ba 5d": 10, "Sr 4d": 1, "the rest": 18}}, "structure": {"cell": {"a": 10.605, "c": 12.554}, "sites": [["Ba", "18f", 0.0043, 0.3608, 0.2489], ["Sr", "6c", 0, 0, 0.2524], ["Bi", "3a", 0, 0, 0], ["Bi", "3b", 0, 0, 0.5], ["O", "18f", 0.0183, 0.1858, 0.3837], ["O", "18f", 0.0273, 0.8525, 0.899]], "relaxed_in": "r²SCAN", "starting_structure": "a guess, made by putting other elements into another crystal's structure, and relaxing or resizing it with learned potentials"}, "ground_state": {"method": "r²SCAN", "program": "our DFT code", "energy_above_hull_meV_per_atom": 7, "magnetic_order": "none"}, "notes_on_the_results": {"notes": ["The highest energy at which Ba 5p holds most of the states is −11.89 eV, and the next band begins 2.00 eV above that.", "The remaining notes are on the crystal's structure and ground state.", "At its size, the gap in r²SCAN is typically 20 to 40% too narrow, by our tests, and can be under half the real one."]}, "run_times": {"this_property": ["Our DFT code, r²SCAN single point with density of states, 2 runs (22 atoms, 4×4×4 k-mesh, 8×8×8 k-mesh for the density of states): 32 to 39 s each on 16 vCPUs (AMD EPYC).", "Of these, the runs added for the analysis of the shells (methods run: r²SCAN) used 8.5 vCPU-minutes.", "Of these, the runs added for the analysis of the band edges (methods run: r²SCAN) used 10 vCPU-minutes.", "A calculation may also rest on runs that weren't added for it."]}}